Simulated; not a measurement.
{"what": "One Ar atom of 15 eV hits a rearranged form of amorphous Si₃N₄ with NH₂ and NH, along the normal, as an ion from a plasma would", "aimed_at": "point 1 of an evenly scattered sequence", "series": "Other records change one of the energy, the projectile, the angle, the aim and the surface.", "method": "Born–Oppenheimer dynamics on r²SCAN forces from plane-wave PAW DFT in VASP, at a cutoff of 400 eV, with the PAW files Si_GW, N_GW_new, H_GW and Ar_GW, the Γ point, Gaussian smearing of 0.08 eV and no dipole correction. Our script moved the atoms by velocity Verlet, with a varying time step. The slab was relaxed in r²SCAN, to forces of 0.04 eV/Å, and starts at rest, with no thermal or zero-point motion. The Ar arrives as a neutral atom with 15 eV far from the surface, and stands for an ion that has been neutralised on its way in. The atoms at the slab's back are on weak springs, with friction and a mass of at least 16 daltons, so that they take up the shock as a deep solid would. Atoms over 6.1 Å to the side of the first contact have a weaker friction, which takes up what would have spread sideways, unless the projectile has touched them or they're off their sites. Spin-polarised states are tried as atoms come loose. They're also tried every 70 steps while a bond is broken. If a trial's state is lower, and the atom or group that gains the moment is loose, that gets the difference back as motion, having been pulled back by too high a state. Otherwise the difference is lost. Whatever comes clear of the slab is taken out of the cell, and its energy is corrected for the rest of its way by calculating it and the slab apart. The run ends 60 fs after the last atom had 1 eV or was on its way out, or at a limit of time or steps. It goes on for up to 510 fs after the hardest collision while a halogen, or a projectile heavier than He, is driven in and most of the energy is potential, since it may then rebound. If a bond has changed, an atom other than H is over 2 Å from its place, or the slab has gained or lost an atom, it's then relaxed with its back held, which is a sudden quench.", "surface": "The slab was cut from a glass that learned NEP potentials quenched from the melt, and that r²SCAN+rVV10 relaxed to zero stress. Its lower part is held, and the cut bonds there are capped with H. The learned PET-MAD-S 1.6 annealed both the glass and the slab's top, and r²SCAN+rVV10 then chose among several forms. This is one patch of 1.2 nm² of one glass, whose sites differ from each other and from other patches'. Its top has tetrahedra that share an edge, which may be unusually reactive. All that, and any count in its name, describes the surface as it was first made. A further search with nothing added, on learned potentials and then in DFT, found a rearranged form, which is the start here. Its energy against the first, in eV a cell, is -0.89 in r²SCAN+rVV10, -1.07 in RPBE and -0.80 in rev-vdW-DF2. Back bonds broken: 3 Si–N. New ones: 2 Si–N. It has 2 more NH and 1 fewer NH₂. Pairs of tetrahedra that share an edge, which may be unusually reactive: 6, against 5 at first. A real surface needn't have this form. For this impact it was repeated sideways, to 2 times the area. The cell is Si₆₂N₉₂H₅₆, over 233 Å², and 10.2 Å thick. Here only 54 atoms count as its back, and the rest are free.", "known_errors": "This is one trajectory, and no yield or mean. The first collision changes smoothly with the aim and the energy, but what leaves and what damage stays can change wholly with a shift of a few tenths of an Å, as a real surface's vibrations would bring. The surface is undamaged, where one under a plasma is soon disordered. The electrons stay in their ground state, so an ion's neutralisation energy and any heating of the electrons are left out. Along the part of its path that lies no more than 1 Å outside the slab, Lindhard and Scharff's formula puts the projectile's loss to them at 2.1 eV (14% of its energy), which is only a rough guide for so slow an atom, and ignores the slab's gap, which should lessen it. The usual cells' sizes and frictions were tested with the learned potential NEP89 and a ZBL repulsion, on 780 impacts of Ar at 25 to 75 eV on 13 surfaces, against cells of about 800 to 1,500 atoms, which for the amorphous ones were wider but no deeper. The projectile's fate was the same in 97%, and the energy that it kept differed by a mean 0.4% of the impact's. Where either cell lost an atom off its top, both lost as many in about 70%. The counts of broken bonds differed by 28% of their mean. This sort of impact hasn't been checked against measurements.", "doubts": ["Some of these results are doubtful; see the notes after them."], "depths": "Depths count down from the host's top, which is the highest atom of its own elements in the slab at rest, outside any loose molecule, and are negative above that. Bonds are judged by distance.", "first_atoms_near_the_line_of_flight_in_r²SCAN": [{"atom": "N", "depth_Å": 4.2, "off_the_line_by_Å": 1.12, "bonded_to": "3 Si", "its_shortest_bond_Å": 1.69, "Bader_charge_e": -2.3}, {"atom": "Si", "depth_Å": 5.21, "off_the_line_by_Å": 0.41, "bonded_to": "4 N", "its_shortest_bond_Å": 1.74, "Bader_charge_e": 3.04}, {"atom": "N", "depth_Å": 4.34, "off_the_line_by_Å": 1.95, "bonded_to": "3 Si", "its_shortest_bond_Å": 1.72, "Bader_charge_e": -2.29}, {"atom": "N", "depth_Å": 5.55, "off_the_line_by_Å": 1.71, "bonded_to": "3 Si", "its_shortest_bond_Å": 1.75, "Bader_charge_e": -2.29}], "outcome_in_r²SCAN": "The Ar is reflected, and keeps 2.84 eV (18.9% of its energy). Nothing else leaves within 318 fs. No bond is left broken or new.", "the_trajectory_in_r²SCAN": {"fs": 318, "steps": 212, "the_projectile's_greatest_depth_Å": 3.81, "its_closest_approaches_Å": {"H": 2.0, "N": 1.99, "Si": 2.04}, "what_came_clear": [{"what": "Ar", "through": "the top", "clear_after_fs": 258, "kinetic_energy_far_away_eV": 2.84, "degrees_from_the_normal": 32, "turned_by_degrees": 148, "cost_of_the_rest_of_its_way_when_taken_out_eV": 0.04}], "greatest_kinetic_energy_of_one_of_the_slab's_atoms_eV": {"Si": {"in_the_trajectory": 0.46, "from_a_head-on_collision_of_two_free_atoms": 14.54}, "N": {"in_the_trajectory": 2.84, "from_a_head-on_collision_of_two_free_atoms": 11.53}, "H": {"in_the_trajectory": 0.26, "from_a_head-on_collision_of_two_free_atoms": 1.44}}, "where_the_energy_is_at_the_end_eV": {"the_motion_of_all_that_left": 2.84, "the_motion_of_all_that_stayed": 2.85, "potential_energy": 2.79, "taken_up_by_friction": 6.99, "lost_by_the_total's_error": -0.47}, "some_steps": {"columns": ["fs", "the projectile's depth, Å", "its kinetic energy, eV", "its nearest atom, Å", "the slab's kinetic energy, eV", "the potential energy, eV"], "rows": [[1.3, -1.07, 15.01, "H 3.00", 0.0, -0.01], [8.8, -0.43, 14.96, "H 2.59", 0.0, 0.05], [16.3, 0.2, 14.79, "H 2.33", 0.01, 0.24], [23.8, 0.83, 14.51, "H 2.29", 0.05, 0.5], [31.3, 1.46, 14.22, "H 2.42", 0.08, 0.77], [38.8, 2.07, 13.31, "H 2.37", 0.14, 1.63], [47.8, 2.73, 9.44, "N 2.01", 0.98, 4.67], [50.8, 2.92, 7.75, "N 1.99", 1.83, 5.51], [95.8, 3.73, 2.51, "H 2.32", 4.31, 7.77], [157.3, 2.54, 1.8, "H 2.11", 4.32, 6.57], [194.8, 1.54, 2.56, "H 2.33", 3.77, 5.02], [245.8, -0.05, 2.88, "H 3.03", 3.71, 3.45], [286.3, null, null, null, 2.88, 3.38]]}}, "the_hardest_collision": {"about": "The step with the greatest force on the projectile, before anything had left. Its potential energy counts from the slab at rest and the projectile far away, and is a single point in each method on r²SCAN's structures.", "fs": 50.8, "depth_Å": 2.92, "nearest_atom": "N", "distance_Å": 1.99, "r²SCAN_force_eV_per_Å": 11.8, "the_projectile's_kinetic_energy_eV": 7.75, "potential_energy_eV": {"r²SCAN": 5.5, "r²SCAN+rVV10": 5.28, "PBEsol": 5.06, "RPBE": 6.22}, "the_methods'_spread": "1.16 eV, which is 8% of the impact's energy"}, "starting_structure": {"about": "36 atoms at and beneath the first contact, relaxed in r²SCAN. All places are in Cartesian Å, with x and y from the aim, and z from the host's top. The line of flight crosses x = y = 0 at z = 2.73.", "cell": [[-10.136, 10.854, 0.0], [-11.321, -10.854, 0.0], [0.0, 0.0, 24.2]], "r²SCAN_gap_on_these_k-points_eV": 4.22, "atoms": ["H 2.81 3.44 0.73", "H -4.10 -1.17 -0.88", "H 0.13 2.11 -1.05", "H 3.26 -2.44 -1.13", "H 2.00 -3.48 -1.36", "N 1.08 2.17 -1.40", "N -4.95 -1.18 -1.43", "Si 2.14 3.57 -1.51", "N 2.59 -2.79 -1.81", "H 0.64 -5.15 -2.11", "H 2.24 -0.89 -2.41", "H -0.08 3.54 -2.60", "N 3.00 2.65 -2.66", "N -1.04 3.28 -2.77", "Si 1.78 1.47 -2.84", "N 2.47 -0.06 -2.98", "H -0.92 -2.07 -3.08", "Si 3.33 -3.29 -3.30", "N -3.11 1.97 -3.31", "N 4.36 -1.90 -3.72", "Si -2.58 -3.54 -3.79", "Si -1.45 1.96 -3.83", "N -1.50 -2.26 -3.88", "Si 3.82 -0.27 -4.04", "N -3.81 -0.68 -4.13", "N -1.09 0.29 -4.20", "N 1.95 -3.86 -4.32", "N 0.97 1.69 -4.34", "Si -4.18 1.04 -4.34", "Si -2.19 -0.91 -4.63", "Si 0.33 0.25 -5.21", "Si 0.52 3.04 -5.36", "N -1.15 2.70 -5.42", "N 1.17 -1.24 -5.55", "Si 1.42 -2.96 -5.74", "N 0.00 0.63 -6.90"]}, "notes_on_the_results": {"doubts": ["The total energy rose by up to 0.47 eV (3% of the impact's energy)."]}, "run_times": ["r²SCAN relaxation in VASP (210 atoms): 3,428 s on 32 vCPUs (Intel Xeon).", "single points of a free atom or molecule in VASP, in several spin states (r²SCAN) (1 atoms): 32 s on 16 vCPUs (AMD EPYC).", "a leg of a r²SCAN trajectory in VASP, 3 runs (211 atoms): 4,289 to 7,631 s each on 32 vCPUs (AMD EPYC, Intel Xeon).", "single points in VASP (r²SCAN, r²SCAN+rVV10, PBEsol, RPBE), 2 runs (210 to 211 atoms): 425 to 698 s each on 32 vCPUs (Intel Xeon).", "single points of a free atom or molecule in VASP, in several spin states (r²SCAN, r²SCAN+rVV10, PBEsol, RPBE) (1 atoms): 54 s on 16 vCPUs (AMD EPYC).", "r²SCAN single point in VASP, with Bader's charges by critic2 (210 atoms): 296 s on 32 vCPUs (AMD EPYC)."]}